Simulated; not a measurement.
{"material": "Pm-3m BaSnO₃(100) on P-4m2 InGaSb₂(001) [zincblende (100)]", "family": "junctions of semiconductors and insulators", "design": {"substrate": "InGaSb2", "film": "BaSnO3", "fit": 1}, "method": "One abrupt interface between two stoichiometric slabs in vacuum, at 0 K, with the film strained to the substrate. Indices are on the axes of each space group's standard setting. Each crystal was relaxed beforehand in r²SCAN+rVV10 in VASP. The learned potential PET-MAD ranked its faces and endings, and with D3 chose the arrangement, and but for magnetic metals and some other magnets set the film's thinning and inner displacements and each slab's far face, which DFT holds as they are. r²SCAN+rVV10 in our DFT code (PAW, 480 eV, dipole correction) relaxed up to 6 Å on each side of the interface, and the same atoms of each slab alone, for up to three pairs of endings. The values are those of the pair with the highest work of separation less the cost of its two cuts, which is the potential's less what the bare slabs gain in DFT. A further search with PET-MAD and D3 then tried InGaSb₂(001) with endings that keep alternate atoms of a plane, as on a chessboard. Its best pair of endings was relaxed in the same way, with its next if that was within 0.5 J/m², unless the potential put them over 1.5 J/m² behind the first search's best. They're ranked against single points of the first search's leading pair on that build, whose relaxed bare film they use where they share it. In that ranking the cuts' costs are from the bare slabs' DFT energies. Any lead of under 0.4 J/m² then counts as a tie, as does one against a further pair that rests on the cost of a slab whose two faces are unlike. Band edges are those of the unstrained bulk crystals in HSE06, plus any spin–orbit shift, lined up by the atoms' potentials in each slab's middle, and followed to the interface along any field there. The spin–orbit shifts of InGaSb₂ are HSE06's own, on that build. They're how far the whole zone's edges move, against the mean potential, when the coupling is turned on. The spin–orbit shifts of BaSnO₃ are from r²SCAN in VASP.", "check_against_measurements": {"summary": "The valence offsets were compared with published measurements on 103 pairs, whatever face was measured, and the conduction offsets on 40, many of them derived from measured gaps. They were 0.91 and 0.93 eV off (root mean square). Half of the valence offsets were within 0.38 eV, but 19 missed by over 1 eV, and the worst by 3.9 eV. Sorted afterwards, those with a face that is said to be made neutral by a partly filled plane, or with a warning of a field, did no better than predicting no change, and those with a gap of over 6 eV were about 1.2 eV off. The work and the dipole are unchecked. About a fifth of the library was added after this comparison: most of its magnets, ordered alloys and semimetals, every crystal of over 24 atoms, and those with Pr, Nd or a noble gas.", "properties": {"valence offset": {"bar": "missed, with a mean error in a change of 0.92 eV, against a bar of 0.35 and 1.76 for predicting no change", "least_change_taken_as_resolved": "0.95 eV"}, "conduction offset": {"bar": "missed, with a mean error in a change of 0.70 eV, against a bar of 0.35 and 1.42 for predicting no change", "least_change_taken_as_resolved": "0.95 eV"}}}, "warnings": ["Under this face, InGaSb₂'s ordered cell has planes with unlike shares of In and Ga, where a random alloy's are alike. So its bare levels and the values belong to this ordering and ending, and needn't be the alloy's.", "InGaSb₂ is a small ordered cell, which stands for a crystal whose mixed atoms are usually disordered. Its gap and band edges may differ from a random one's by a few tenths of an eV.", "Nothing tests how far the two crystals would react in time, or whether this interface could be grown. Other faces, endings or oxygen contents can give very different values."], "caution": "Some of these results are doubtful; see the notes after them.", "substrate": {"formula": "InGaSb2", "space_group": "P-4m2", "lattice_lengths_A": [4.445, 4.445, 6.388], "face": "(001)", "cells_in_the_ending": 2, "outer_planes_before_relaxing": "Ga, Sb₂ at 1.5 Å", "on_the_relaxed_bare_face": "each element's outermost atom lies at a depth of 0.0 Å for Sb, 0.0 Å for Ga and 1.8 Å for In", "hse06_gap_eV": 0.08, "r2scan_rvv10_gap_without_spin_orbit_coupling_eV": 0.06, "spin_orbit_coupling_included": true, "bare_ionisation_energy_eV": 4.33, "bare_electron_affinity_eV": 4.25}, "film": {"formula": "BaSnO3", "space_group": "Pm-3m", "lattice_lengths_A": [4.123, 4.123, 4.123], "face": "(100)", "cells_in_the_ending": 1, "outer_planes_before_relaxing": "SnO₂, BaO at 2.1 Å", "on_the_relaxed_bare_face": "each element's outermost atom lies at a depth of 0.0 Å for O, 0.1 Å for Sn and 2.1 Å for Ba", "note": "The lattice lengths are the unstrained crystal's, and the bare levels the strained film's.", "hse06_gap_eV": 2.58, "r2scan_rvv10_gap_without_spin_orbit_coupling_eV": 1.63, "spin_orbit_coupling_included": true, "bare_ionisation_energy_eV": 6.77, "bare_electron_affinity_eV": 4.19}, "fit": "5 cells of BaSnO₃(100) on 4 of InGaSb₂(001), with [02-1] along [010], in 79.0 Å² and 189 atoms; the film is strained by −3.6% and −3.6% in the plane and +2.7% along its normal", "values": {"valence_offset_eV": null, "conduction_offset_eV": null, "work_of_separation_J_per_m2": 1.06, "shortest_distance_across_A": 1.96, "interface_dipole_eV": null, "alignment": null}, "standard_errors": {"work_of_separation_J_per_m2": 0.07, "valence_offset_eV": null, "conduction_offset_eV": null, "interface_dipole_eV": null, "shortest_distance_across_A": 0.12}, "definitions": {"valence_offset_eV": "The film's valence edge less the substrate's.", "conduction_offset_eV": "The film's conduction edge less the substrate's.", "work_of_separation_J_per_m2": "The energy to part the interface into two relaxed slabs, with the film still strained.", "shortest_distance_across_A": "The shortest distance between an atom of the substrate and one of the film.", "interface_dipole_eV": "How far joining raises the film's levels against the substrate's, from where a common vacuum level puts them.", "standard_errors": "Rough allowances for tied endings, a field in a slab, charge in r²SCAN's bands or a semimetal's gap on the k-mesh. They aren't statistical, and leave out the method's own error."}, "search": ["the learned potential PET-MAD, with D3's dispersion, relaxed 32 placings of 4 pairs of endings in its first search and 32 more in its further one, and has a work of separation of 1.09 J/m² for the reported placing", "InGaSb₂(001) is made neutral by a partly filled outer plane, and ends, before relaxing and in 2 cells of its face, in Ga, Sb₂ at 1.5 Å", "BaSnO₃ ends, before relaxing and in one cell of its face, in SnO₂, BaO at 2.1 Å", "InGaSb₂'s indices are on its ordered cell's axes, and its (001) is the (100) face of its parent zincblende"], "other_endings": null, "bonding": "shortest distance across 1.96 Å (O–Ga, the film's atom first); contacts within 1.17 times their covalent radii and 0.7 Å of both atoms' shortest: O–Ga 5.1 per nm² at 1.96–1.97 Å, Sn–Sb 5.1 per nm² at 2.89–3.16 Å", "structure": {"cell_A": [[0.0, 8.889, 0.0], [-8.889, 0.0, 0.0], [0.0, 0.0, 57.6]], "symbols": "Ga Sb Sb In In Sb Sb Ga Ga Sb Sb In In Sb Sb Ga Ga Sb Sb In In Sb Sb Ga Ga Sb Sb In In Sb Sb Ga Ga Sb Sb In In Sb Sb Ga Ga Sb Sb In In Sb Sb Ga Ga Sb Sb In In Sb Sb Ga Ga Sb Sb In In Sb Sb Ga Ba O Sn O O Ba O Sn O O Ba O Sn O O Ba O Sn O O Ba O Sn O O Ba O Sn O O Ba O Sn O O Ba O Sn O O Ba O Sn O O Ba O Sn O O Ba O Sn O O Ba O Sn O O Ba O Sn O O Ba O Sn O O Ba O Sn O O Ba O Sn O O Ba O Sn O O Ba O Sn O O Ba O Sn O O Ba O Sn O O Ba O Sn O O Ba O Sn O O Ba O Sn O O Ba O Sn O O Ba O Sn O O", "substrate_atoms": 64, "positions_from_the_learned_potential_A": [[-2.22, 6.67, 6.54], [-6.67, 4.73, 6.55], [-2.22, 4.17, 6.55], [-8.89, 0.0, 8.34], [-0.0, 4.45, 8.34], [-0.0, 6.67, 10.07], [-8.88, 2.23, 10.07], [-2.22, 6.67, 11.54], [-2.22, 2.22, 11.54], [-6.67, 4.44, 13.02], [-2.22, 4.44, 13.02], [0.0, 0.0, 14.73], [0.0, 4.44, 14.73], [0.0, 6.67, 16.44], [0.0, 2.22, 16.44], [-2.22, 6.67, 17.93], [-2.22, 2.22, 17.93], [-6.67, 4.44, 19.41], [-2.22, 4.44, 19.41], [0.0, 0.0, 21.12], [0.0, 4.44, 21.12], [0.0, 6.67, 22.83], [0.0, 2.22, 22.83], [-2.22, 6.67, 24.31], [-2.22, 2.22, 24.31], [-6.75, 4.45, 25.78], [-2.14, 4.43, 25.78], [-8.89, 8.89, 27.37], [-0.0, 4.44, 27.68], [-8.42, 6.79, 29.11], [-0.48, 2.09, 29.11], [-2.93, 2.4, 30.19], [-6.67, 2.22, 6.54], [-2.22, 0.28, 6.55], [-6.66, 8.61, 6.55], [-4.44, 4.45, 8.34], [-4.44, 0.0, 8.34], [-4.45, 2.23, 10.07], [-4.44, 6.67, 10.07], [-6.67, 2.22, 11.54], [-6.67, 6.67, 11.54], [-2.22, 0.0, 13.02], [-6.67, 0.0, 13.02], [-4.44, 4.44, 14.73], [-4.44, 0.0, 14.73], [-4.44, 2.22, 16.44], [-4.44, 6.67, 16.44], [-6.67, 2.22, 17.93], [-6.67, 6.67, 17.93], [-2.22, 0.0, 19.41], [-6.67, 0.0, 19.41], [-4.44, 4.44, 21.12], [-4.44, 0.0, 21.12], [-4.44, 2.22, 22.83], [-4.44, 6.67, 22.83], [-6.67, 2.22, 24.31], [-6.67, 6.67, 24.31], [-2.3, 0.0, 25.79], [-6.59, 8.88, 25.79], [-4.45, 4.44, 27.35], [-4.45, 0.0, 27.69], [-5.27, 2.4, 29.11], [-3.64, 6.48, 29.12], [-5.98, 6.49, 30.2], [-1.79, 8.01, 50.99], [-8.01, 7.12, 51.06], [-8.01, 7.12, 48.97], [-0.01, 0.01, 48.96], [-0.9, 6.23, 48.96], [-1.79, 8.01, 46.83], [-8.01, 7.12, 46.85], [-8.01, 7.12, 44.74], [-0.01, 0.01, 44.74], [-0.9, 6.23, 44.74], [-1.79, 8.01, 42.62], [-8.01, 7.12, 42.62], [-8.01, 7.12, 40.51], [-0.01, 0.01, 40.51], [-0.9, 6.23, 40.51], [-1.79, 8.01, 38.39], [-8.01, 7.12, 38.39], [-8.0, 7.12, 36.3], [-0.01, 0.01, 36.19], [-0.91, 6.27, 36.23], [-1.77, 7.98, 34.21], [-7.84, 7.05, 34.05], [-8.13, 7.1, 31.99], [-0.01, 0.01, 32.31], [-0.87, 6.03, 32.31], [-7.12, 0.89, 50.99], [-4.46, 0.0, 51.06], [-4.46, 0.01, 48.97], [-5.35, 1.78, 48.96], [-6.24, 8.01, 48.96], [-7.12, 0.89, 46.83], [-4.46, 0.01, 46.85], [-4.46, 0.01, 44.74], [-5.35, 1.79, 44.74], [-6.23, 8.01, 44.74], [-7.12, 0.9, 42.62], [-4.46, 0.01, 42.62], [-4.46, 0.01, 40.51], [-5.35, 1.79, 40.51], [-6.23, 8.01, 40.51], [-7.12, 0.9, 38.39], [-4.46, 0.01, 38.39], [-4.46, 0.01, 36.31], [-5.34, 1.79, 36.25], [-6.24, 8.02, 36.26], [-7.14, 0.92, 34.21], [-4.46, 0.01, 34.16], [-4.46, 0.0, 32.12], [-5.41, 1.72, 32.3], [-6.15, 7.92, 31.52], [-0.01, 4.45, 50.99], [-6.24, 3.56, 51.06], [-6.24, 3.56, 48.97], [-7.12, 5.34, 48.96], [-8.01, 2.67, 48.96], [-0.01, 4.45, 46.83], [-6.24, 3.56, 46.85], [-6.23, 3.56, 44.74], [-7.12, 5.34, 44.74], [-8.01, 2.67, 44.74], [-0.01, 4.45, 42.62], [-6.23, 3.56, 42.62], [-6.23, 3.56, 40.51], [-7.12, 5.34, 40.51], [-8.01, 2.67, 40.51], [-0.01, 4.45, 38.39], [-6.23, 3.56, 38.39], [-6.24, 3.57, 36.3], [-7.15, 5.33, 36.3], [-8.01, 2.64, 36.23], [-0.01, 4.45, 34.26], [-6.24, 3.67, 34.16], [-6.21, 3.54, 32.05], [-6.87, 5.42, 31.56], [-8.04, 2.88, 32.31], [-5.34, 6.23, 50.99], [-2.68, 5.34, 51.06], [-2.68, 5.34, 48.97], [-3.57, 7.12, 48.96], [-4.46, 4.45, 48.96], [-5.35, 6.23, 46.83], [-2.68, 5.34, 46.85], [-2.68, 5.34, 44.74], [-3.57, 7.12, 44.74], [-4.46, 4.45, 44.74], [-5.35, 6.23, 42.62], [-2.68, 5.34, 42.62], [-2.68, 5.34, 40.51], [-3.57, 7.12, 40.51], [-4.46, 4.45, 40.51], [-5.35, 6.23, 38.39], [-2.68, 5.34, 38.39], [-2.68, 5.34, 36.3], [-3.57, 7.11, 36.25], [-4.46, 4.45, 36.28], [-5.31, 6.2, 34.2], [-2.68, 5.22, 34.16], [-2.7, 5.36, 32.05], [-3.5, 7.18, 32.3], [-4.45, 4.44, 32.14], [-3.57, 2.67, 50.99], [-0.9, 1.78, 51.06], [-0.9, 1.78, 48.97], [-1.79, 3.56, 48.96], [-2.68, 0.9, 48.96], [-3.57, 2.67, 46.83], [-0.9, 1.79, 46.85], [-0.9, 1.79, 44.74], [-1.79, 3.56, 44.74], [-2.68, 0.9, 44.74], [-3.57, 2.67, 42.62], [-0.9, 1.79, 42.62], [-0.9, 1.79, 40.51], [-1.79, 3.56, 40.51], [-2.68, 0.9, 40.51], [-3.57, 2.67, 38.39], [-0.9, 1.79, 38.39], [-0.92, 1.78, 36.3], [-1.76, 3.57, 36.3], [-2.68, 0.89, 36.26], [-3.61, 2.7, 34.2], [-1.07, 1.85, 34.05], [-0.78, 1.8, 32.0], [-2.03, 3.48, 31.55], [-2.76, 0.99, 31.53]], "relaxed_positions_A": [[-2.22, 6.67, 6.54], [-6.67, 4.73, 6.55], [-2.22, 4.17, 6.55], [-8.89, 0.0, 8.34], [0.0, 4.45, 8.34], [-0.0, 6.67, 10.07], [-8.88, 2.23, 10.07], [-2.22, 6.67, 11.54], [-2.22, 2.22, 11.54], [-6.67, 4.44, 13.02], [-2.22, 4.44, 13.02], [0.0, 0.0, 14.73], [0.0, 4.44, 14.73], [0.0, 6.67, 16.44], [0.0, 2.22, 16.44], [-2.22, 6.67, 17.93], [-2.22, 2.22, 17.93], [-6.67, 4.44, 19.41], [-2.22, 4.44, 19.41], [0.0, 0.0, 21.12], [0.0, 4.44, 21.12], [0.0, 6.67, 22.83], [0.0, 2.22, 22.83], [-2.22, 6.67, 24.31], [-2.22, 2.22, 24.31], [-6.75, 4.46, 25.8], [-2.14, 4.43, 25.8], [-8.89, 8.89, 27.38], [-0.0, 4.44, 27.69], [-8.41, 6.79, 29.13], [-0.5, 2.1, 29.13], [-2.92, 2.4, 30.21], [-6.67, 2.22, 6.54], [-2.22, 0.28, 6.55], [-6.66, 8.61, 6.55], [-4.44, 4.45, 8.34], [-4.44, 0.0, 8.34], [-4.45, 2.23, 10.07], [-4.44, 6.67, 10.07], [-6.67, 2.22, 11.54], [-6.67, 6.67, 11.54], [-2.22, 0.0, 13.02], [-6.67, 0.0, 13.02], [-4.44, 4.44, 14.73], [-4.44, 0.0, 14.73], [-4.44, 2.22, 16.44], [-4.44, 6.67, 16.44], [-6.67, 2.22, 17.93], [-6.67, 6.67, 17.93], [-2.22, 0.0, 19.41], [-6.67, 0.0, 19.41], [-4.44, 4.44, 21.12], [-4.44, 0.0, 21.12], [-4.44, 2.22, 22.83], [-4.44, 6.67, 22.83], [-6.67, 2.22, 24.31], [-6.67, 6.67, 24.31], [-2.3, 0.0, 25.81], [-6.59, 8.89, 25.81], [-4.45, 4.44, 27.35], [-4.45, 0.0, 27.72], [-5.27, 2.44, 29.18], [-3.63, 6.45, 29.18], [-5.98, 6.49, 30.21], [-1.79, 8.0, 50.99], [-8.01, 7.11, 51.06], [-8.01, 7.11, 48.97], [-0.01, 0.0, 48.96], [-0.9, 6.23, 48.96], [-1.79, 8.0, 46.83], [-8.01, 7.12, 46.85], [-8.01, 7.12, 44.74], [-0.01, 0.01, 44.74], [-0.9, 6.23, 44.74], [-1.79, 8.01, 42.62], [-8.01, 7.12, 42.62], [-8.01, 7.12, 40.51], [-0.01, 0.01, 40.51], [-0.9, 6.23, 40.51], [-1.79, 8.01, 38.39], [-8.01, 7.12, 38.39], [-7.99, 7.12, 36.27], [-0.01, 0.01, 36.23], [-0.9, 6.27, 36.26], [-1.77, 7.98, 34.21], [-7.85, 7.05, 34.09], [-8.15, 7.1, 31.99], [-0.01, 0.0, 32.36], [-0.89, 6.04, 32.36], [-7.12, 0.89, 50.99], [-4.46, 0.0, 51.06], [-4.45, 0.0, 48.97], [-5.34, 1.78, 48.96], [-6.23, 8.0, 48.96], [-7.12, 0.89, 46.83], [-4.46, 0.0, 46.85], [-4.45, 0.01, 44.74], [-5.34, 1.78, 44.74], [-6.23, 8.01, 44.74], [-7.12, 0.89, 42.62], [-4.45, 0.01, 42.62], [-4.45, 0.01, 40.51], [-5.34, 1.78, 40.51], [-6.23, 8.01, 40.51], [-7.12, 0.89, 38.39], [-4.45, 0.01, 38.39], [-4.45, 0.01, 36.29], [-5.33, 1.79, 36.28], [-6.23, 8.01, 36.3], [-7.13, 0.92, 34.21], [-4.45, 0.0, 34.19], [-4.45, 0.0, 32.12], [-5.4, 1.71, 32.36], [-6.15, 7.91, 31.56], [-0.01, 4.45, 50.99], [-6.23, 3.56, 51.06], [-6.23, 3.56, 48.97], [-7.12, 5.34, 48.96], [-8.01, 2.67, 48.96], [-0.01, 4.45, 46.83], [-6.23, 3.56, 46.85], [-6.23, 3.56, 44.74], [-7.12, 5.34, 44.74], [-8.01, 2.67, 44.74], [-0.01, 4.45, 42.62], [-6.23, 3.56, 42.62], [-6.23, 3.56, 40.51], [-7.12, 5.34, 40.51], [-8.01, 2.67, 40.51], [-0.01, 4.45, 38.39], [-6.23, 3.56, 38.39], [-6.23, 3.57, 36.28], [-7.15, 5.33, 36.34], [-8.0, 2.63, 36.26], [-0.01, 4.45, 34.25], [-6.23, 3.67, 34.18], [-6.2, 3.52, 32.0], [-6.87, 5.43, 31.6], [-8.02, 2.86, 32.36], [-5.34, 6.23, 50.99], [-2.68, 5.34, 51.06], [-2.68, 5.34, 48.97], [-3.56, 7.11, 48.96], [-4.45, 4.45, 48.96], [-5.34, 6.23, 46.83], [-2.68, 5.34, 46.85], [-2.68, 5.34, 44.74], [-3.56, 7.12, 44.74], [-4.45, 4.45, 44.74], [-5.34, 6.23, 42.62], [-2.68, 5.34, 42.62], [-2.68, 5.34, 40.51], [-3.56, 7.12, 40.51], [-4.45, 4.45, 40.51], [-5.34, 6.23, 38.39], [-2.68, 5.34, 38.39], [-2.68, 5.33, 36.28], [-3.58, 7.11, 36.28], [-4.45, 4.45, 36.33], [-5.31, 6.2, 34.17], [-2.68, 5.23, 34.18], [-2.71, 5.38, 32.0], [-3.51, 7.19, 32.35], [-4.45, 4.45, 32.2], [-3.56, 2.67, 50.99], [-0.9, 1.78, 51.06], [-0.9, 1.78, 48.97], [-1.79, 3.56, 48.96], [-2.68, 0.89, 48.96], [-3.57, 2.67, 46.83], [-0.9, 1.78, 46.85], [-0.9, 1.78, 44.74], [-1.79, 3.56, 44.74], [-2.68, 0.89, 44.74], [-3.56, 2.67, 42.62], [-0.9, 1.78, 42.62], [-0.9, 1.78, 40.51], [-1.79, 3.56, 40.51], [-2.68, 0.89, 40.51], [-3.56, 2.67, 38.39], [-0.9, 1.78, 38.39], [-0.91, 1.78, 36.27], [-1.76, 3.57, 36.34], [-2.67, 0.89, 36.3], [-3.6, 2.7, 34.17], [-1.05, 1.85, 34.09], [-0.75, 1.79, 31.99], [-2.03, 3.47, 31.6], [-2.75, 0.99, 31.57]], "largest_force_eV_per_A": 0.04}, "notes_on_the_results": {"warnings": ["InGaSb₂'s bare levels, and so the dipole, are those of its partly filled plane, and may be far from a real surface's. So may the line-up, where the crystals hardly bond.", "Spin–orbit coupling may close or invert InGaSb₂'s gap, so its edges may be out by a few tenths of an eV.", "The slab of BaSnO₃ carries a field. The values are less sure for that.", "In the slab of BaSnO₃, the elements' potentials have shifted from the bulk's by amounts that differ by 0.30 eV, and their mean places its edges.", "Alone, the slab of InGaSb₂ has rearranged, moving an atom of Ga by 1.4 Å. Its bare levels are that slab's, and the work is measured against it.", "Another arrangement ties with the reported one, so its values could have come first.", "The comparison with measurements had no search of the whole zone, and took every spin–orbit shift from r²SCAN, so it doesn't test how the edges of InGaSb₂ are found here."], "why_null": "Values of other_endings, valence_offset_eV, conduction_offset_eV, interface_dipole_eV and alignment that aren't known to be sound are left out."}, "run_times": ["structure search with the learned potential PET-MAD and D3 (189 atoms): 467 s on 16 vCPUs (AMD EPYC).", "r²SCAN+rVV10 potentials and edges of a bulk crystal in our DFT code, 2 runs (4 to 5 atoms): 4 to 8 s each on 16 vCPUs (AMD EPYC).", "HSE06 band edges of a bulk crystal in our DFT code, 2 runs (4 to 5 atoms): 6 s each on 16 vCPUs (AMD EPYC).", "r²SCAN+rVV10 relaxation of a slab in our DFT code, 7 runs (64 to 189 atoms): 65 to 1,191 s each on 16 vCPUs (AMD EPYC).", "r²SCAN+rVV10 single point of a slab in our DFT code, 3 runs (189 atoms): 302 to 1,107 s each on 60 vCPUs (AMD EPYC, Intel Xeon).", "r²SCAN+rVV10 single point of a slab in our DFT code, 4 runs (64 to 125 atoms): 77 to 143 s each on 16 vCPUs (AMD EPYC, Intel Xeon).", "structure search with the learned potential PET-MAD and D3 (189 atoms): 586 s on 16 vCPUs (Intel Xeon).", "r²SCAN+rVV10 single point of a slab in our DFT code, 3 runs (189 atoms): 280 to 314 s each on 32 vCPUs (AMD EPYC).", "r²SCAN+rVV10 single point of a slab in our DFT code, 4 runs (64 to 125 atoms): 67 to 280 s each on 16 vCPUs (AMD EPYC, Intel Xeon).", "potentials and band edges of a bulk crystal in our DFT code, in r²SCAN+rVV10, 2 runs (4 to 5 atoms): 4 to 8 s each on 16 vCPUs (AMD EPYC, Intel Xeon).", "r²SCAN+rVV10 relaxation of a slab in our DFT code, 2 runs (189 atoms): 556 to 1,460 s each on 32 vCPUs (AMD EPYC, Intel Xeon).", "r²SCAN+rVV10 relaxation of a slab in our DFT code, 2 runs (64 atoms): 154 to 357 s each on 16 vCPUs (Intel Xeon).", "energies of bare slabs, with their faces cut and relaxed, in the learned potential PET-MAD with D3, 2 runs (64 atoms): 28 to 32 s each on 4 vCPUs (AMD EPYC).", "HSE06 band edges of InGaSb₂, at listed points and over the zone, in our DFT code (4 atoms): 8 s on 16 vCPUs (AMD EPYC).", "HSE06 band edges of InGaSb₂ over the zone, without and with spin–orbit coupling, each started from r²SCAN, in our DFT code (4 atoms): 70 s on 16 vCPUs (Intel Xeon).", "HSE06 band edges of BaSnO₃, at listed points and over the zone, in our DFT code (5 atoms): 7 s on 16 vCPUs (Intel Xeon)."]}